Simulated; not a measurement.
{"material": "C2/m Sc₂Si₂O₇(010) on P6₃mc BeO(10-10)", "family": "junctions of semiconductors and insulators", "design": {"substrate": "BeO", "film": "Sc2Si2O7", "fit": 1}, "method": "One abrupt interface between two stoichiometric slabs in vacuum, at 0 K, with the film strained to the substrate. Indices are on the axes of each space group's standard setting. Each crystal was relaxed beforehand in r²SCAN+rVV10 in VASP. The learned potential PET-MAD ranked its faces and endings, and with D3 chose the arrangement, and but for magnetic metals and some other magnets set the film's thinning and inner displacements and each slab's far face, which DFT holds as they are. r²SCAN+rVV10 in our DFT code (PAW, 480 eV, dipole correction) relaxed up to 6 Å on each side of the interface, and the same atoms of each slab alone, for up to three pairs of endings. The values are those of the pair with the highest work of separation less the cost of its two cuts, which is the potential's less what the bare slabs gain in DFT. Band edges are those of the unstrained bulk crystals in HSE06, plus any spin–orbit shift from r²SCAN in VASP, lined up by the atoms' potentials in each slab's middle, and followed to the interface along any field there.", "check_against_measurements": {"summary": "The valence offsets were compared with published measurements on 103 pairs, whatever face was measured, and the conduction offsets on 40, many of them derived from measured gaps. They were 0.91 and 0.93 eV off (root mean square). Half of the valence offsets were within 0.38 eV, but 19 missed by over 1 eV, and the worst by 3.9 eV. Sorted afterwards, those with a face that is said to be made neutral by a partly filled plane, or with a warning of a field, did no better than predicting no change, and those with a gap of over 6 eV were about 1.2 eV off. The work and the dipole are unchecked. About a fifth of the library was added after this comparison: most of its magnets, ordered alloys and semimetals, every crystal of over 24 atoms, and those with Pr, Nd or a noble gas.", "properties": {"valence offset": {"bar": "missed, with a mean error in a change of 0.92 eV, against a bar of 0.35 and 1.76 for predicting no change", "least_change_taken_as_resolved": "0.95 eV"}, "conduction offset": {"bar": "missed, with a mean error in a change of 0.70 eV, against a bar of 0.35 and 1.42 for predicting no change", "least_change_taken_as_resolved": "0.95 eV"}}}, "warnings": ["Nothing tests how far the two crystals would react in time, or whether this interface could be grown. Other faces, endings or oxygen contents can give very different values."], "substrate": {"formula": "BeO", "space_group": "P6_3mc", "lattice_lengths_A": [2.689, 2.689, 4.366], "face": "(10-10)", "cells_in_the_ending": 1, "outer_planes_before_relaxing": "BeO, BeO at 0.8 Å, BeO at 2.3 Å", "on_the_relaxed_bare_face": "each element's outermost atom lies at a depth of 0.0 Å for O and 0.2 Å for Be", "hse06_gap_eV": 9.59, "r2scan_rvv10_gap_without_spin_orbit_coupling_eV": 8.51, "spin_orbit_coupling_included": false, "bare_ionisation_energy_eV": 8.48, "bare_electron_affinity_eV": -1.11}, "film": {"formula": "Sc2Si2O7", "space_group": "C2/m", "lattice_lengths_A": [6.513, 8.496, 4.681], "face": "(010)", "cells_in_the_ending": 1, "outer_planes_before_relaxing": "ScO₂, Si₂O₃ at 1.6 Å, ScO₂ at 3.1 Å", "on_the_relaxed_bare_face": "each element's outermost atom lies at a depth of 0.0 Å for O, 0.1 Å for Sc and 1.3 Å for Si", "note": "The lattice lengths are the unstrained crystal's, and the bare levels the strained film's.", "hse06_gap_eV": 6.39, "r2scan_rvv10_gap_without_spin_orbit_coupling_eV": 4.94, "spin_orbit_coupling_included": false, "bare_ionisation_energy_eV": 7.14, "bare_electron_affinity_eV": 0.75}, "fit": "2 cells of Sc₂Si₂O₇(010) on 5 of BeO(10-10), with [101] along [2-423], in 58.7 Å² and 250 atoms; the film is strained by +3.8% and −5.0% in the plane and +1.6% along its normal", "values": {"valence_offset_eV": -0.24, "conduction_offset_eV": -3.45, "work_of_separation_J_per_m2": 1.46, "shortest_distance_across_A": 1.67, "interface_dipole_eV": -1.58, "alignment": "staggered (type II), with the lower conduction edge in Sc₂Si₂O₇ and the higher valence edge in BeO"}, "standard_errors": {}, "definitions": {"valence_offset_eV": "The film's valence edge less the substrate's.", "conduction_offset_eV": "The film's conduction edge less the substrate's.", "work_of_separation_J_per_m2": "The energy to part the interface into two relaxed slabs, with the film still strained.", "shortest_distance_across_A": "The shortest distance between an atom of the substrate and one of the film.", "interface_dipole_eV": "How far joining raises the film's levels against the substrate's, from where a common vacuum level puts them."}, "search": ["the learned potential PET-MAD, with D3's dispersion, relaxed 32 placings, and has a work of separation of 1.52 J/m² for this one", "BeO ends, before relaxing and in one cell of its face, in BeO, BeO at 0.8 Å, BeO at 2.3 Å", "Sc₂Si₂O₇ ends, before relaxing and in one cell of its face, in ScO₂, Si₂O₃ at 1.6 Å, ScO₂ at 3.1 Å"], "other_endings": [], "bonding": "shortest distance across 1.67 Å (O–Be, the film's atom first); contacts within 1.17 times their covalent radii and 0.7 Å of both atoms' shortest: O–Be 6.8 per nm² at 1.67–1.72 Å, Sc–O 5.1 per nm² at 2.03–2.13 Å, Sc–Be 1.7 per nm² at 2.51 Å", "structure": {"cell_A": [[-5.377, 4.366, 0.0], [-2.689, -8.732, 0.0], [0.0, 0.0, 50.4]], "symbols": "Be O Be O Be O Be O Be O Be O Be O Be O Be O Be O Be O Be O Be O Be O Be O Be O Be O Be O Be O Be O Be O Be O Be O Be O Be O Be O Be O Be O Be O Be O Be O Be O Be O Be O Be O Be O Be O Be O Be O Be O Be O Be O Be O Be O Be O Be O Be O Be O Be O Be O Be O Be O Be O Be O Be O Be O Be O Be O Be O Be O Be O Be O Be O Be O Be O Be O Be O Be O Be O Be O Sc O O Si Si O O O O O Sc Sc O O Si Si O O O O O Sc Sc O O Si Si O O O O O Sc Sc O O Si Si O O O O O Sc Sc O O Si Si O O O O O Sc Sc O O Si Si O O O O O Sc Sc O O Si Si O O O O O Sc Sc O O Si Si O O O O O Sc Sc O O Si Si O O O O O Sc Sc O O Si Si O O O O O Sc", "substrate_atoms": 140, "positions_from_the_learned_potential_A": [[-2.69, -0.14, 7.24], [-2.69, -1.62, 7.02], [-4.03, -2.17, 7.65], [-4.04, -3.83, 7.72], [-4.03, -0.02, 9.34], [-4.03, -1.64, 9.31], [-2.69, -2.17, 10.06], [-2.69, -3.83, 10.07], [-2.69, -0.0, 11.62], [-2.69, -1.65, 11.62], [-4.03, -2.18, 12.4], [-4.03, -3.83, 12.4], [-4.03, -0.0, 13.95], [-4.03, -1.65, 13.95], [-2.69, -2.18, 14.73], [-2.69, -3.83, 14.73], [-2.69, -0.0, 16.28], [-2.69, -1.65, 16.28], [-4.03, -2.18, 17.06], [-4.03, -3.83, 17.06], [-4.03, -0.01, 18.59], [-4.03, -1.65, 18.64], [-5.38, -2.2, 19.43], [-5.36, -3.82, 19.35], [-2.64, 0.01, 20.83], [-2.63, -1.62, 20.98], [-3.98, -2.21, 21.77], [-3.98, -3.77, 21.65], [-5.38, -4.51, 7.24], [-5.38, -5.99, 7.02], [-4.03, 2.2, 7.65], [-4.04, 0.54, 7.72], [-6.72, -4.38, 9.34], [-4.03, 2.72, 9.31], [-5.38, -6.54, 10.06], [-2.69, 0.54, 10.07], [-5.38, -4.37, 11.62], [-5.38, -6.02, 11.62], [-4.03, 2.18, 12.4], [-4.03, 0.53, 12.4], [-6.72, -4.37, 13.95], [-4.03, 2.72, 13.95], [-2.69, 2.18, 14.73], [-2.69, 0.53, 14.73], [-5.38, -4.37, 16.28], [-5.38, -6.02, 16.28], [-4.03, 2.18, 17.06], [-4.03, 0.53, 17.06], [-6.72, -4.35, 18.62], [-4.04, 2.72, 18.6], [-5.4, 2.17, 19.34], [-5.36, 0.52, 19.37], [-5.35, -4.33, 20.97], [-5.36, -5.99, 20.86], [-4.02, 2.17, 21.34], [-3.99, 0.64, 21.64], [-5.38, 4.23, 7.24], [-5.38, 2.74, 7.02], [-1.35, -2.17, 7.65], [-1.35, -3.83, 7.72], [-1.34, -0.02, 9.34], [-1.35, -1.64, 9.31], [-5.38, 2.19, 10.06], [-5.38, 0.54, 10.07], [-5.38, 4.37, 11.62], [-5.38, 2.72, 11.62], [-1.34, -2.18, 12.4], [-1.34, -3.83, 12.4], [-1.34, -0.0, 13.95], [-1.34, -1.65, 13.95], [-5.38, 2.18, 14.73], [-5.38, 0.53, 14.73], [-5.38, 4.37, 16.28], [-5.38, 2.72, 16.28], [-1.34, -2.18, 17.06], [-1.34, -3.83, 17.06], [-1.33, -0.0, 18.59], [-1.35, -1.65, 18.6], [-2.68, -2.2, 19.4], [-2.69, -3.83, 19.35], [-0.02, 0.01, 20.97], [-5.41, 2.71, 20.93], [-1.27, -2.3, 21.74], [-1.35, -3.9, 21.57], [-2.69, -4.51, 7.24], [-2.69, -5.99, 7.02], [-4.03, -6.54, 7.65], [-1.35, 0.54, 7.72], [-4.03, -4.38, 9.34], [-4.03, -6.01, 9.31], [-2.69, -6.54, 10.06], [-2.69, -8.2, 10.07], [-2.69, -4.37, 11.62], [-2.69, -6.02, 11.62], [-4.03, -6.55, 12.4], [-1.34, 0.53, 12.4], [-4.03, -4.37, 13.95], [-4.03, -6.02, 13.95], [-2.69, -6.55, 14.73], [-2.69, -8.2, 14.73], [-2.69, -4.37, 16.28], [-2.69, -6.02, 16.28], [-4.03, -6.55, 17.06], [-1.34, 0.53, 17.06], [-4.04, -4.35, 18.6], [-4.02, -6.01, 18.59], [-5.35, -6.53, 19.33], [-2.68, 0.54, 19.33], [-2.74, -4.37, 20.89], [-2.72, -6.02, 20.99], [-4.1, -6.4, 21.8], [-1.41, 0.6, 21.75], [-5.38, -0.14, 7.24], [-5.38, -1.62, 7.02], [-6.72, -2.17, 7.65], [-6.72, -3.83, 7.72], [-6.72, -0.02, 9.34], [-6.72, -1.64, 9.31], [-5.38, -2.17, 10.06], [-5.38, -3.83, 10.07], [-5.38, -0.0, 11.62], [-5.38, -1.65, 11.62], [-6.72, -2.18, 12.4], [-6.72, -3.83, 12.4], [-6.72, -0.0, 13.95], [-6.72, -1.65, 13.95], [-5.38, -2.18, 14.73], [-5.38, -3.83, 14.73], [-5.38, -0.0, 16.28], [-5.38, -1.65, 16.28], [-6.72, -2.18, 17.06], [-6.72, -3.83, 17.06], [-6.72, -0.01, 18.6], [-6.72, -1.66, 18.64], [-2.7, -6.56, 19.41], [-2.72, -8.2, 19.37], [-5.36, -0.04, 20.91], [-5.39, -1.66, 21.07], [-6.83, -2.43, 21.76], [-6.73, -3.92, 21.55], [-6.75, -0.91, 43.33], [-7.32, -2.89, 43.38], [-4.82, -5.48, 43.38], [-4.24, -4.71, 42.09], [-2.53, -8.03, 42.09], [-5.4, 3.46, 42.26], [-2.66, -5.12, 41.87], [-1.42, 1.12, 41.87], [-4.98, -5.18, 40.7], [-7.17, -3.19, 40.7], [-6.74, -0.91, 40.29], [-6.07, -4.18, 39.28], [-2.49, -4.21, 38.96], [-1.59, 0.2, 38.96], [-3.51, -7.99, 37.63], [-3.26, -4.75, 37.63], [-3.39, -6.37, 37.63], [-7.34, -4.11, 37.63], [-4.8, -4.26, 37.63], [-1.57, 0.21, 36.29], [-2.51, -4.21, 36.29], [-6.07, -4.18, 36.01], [-6.74, -0.91, 34.94], [-7.21, -3.12, 34.66], [-4.93, -5.25, 34.66], [-4.18, -4.72, 33.32], [-2.59, -8.02, 33.32], [-5.4, 3.46, 33.31], [-2.64, -5.2, 33.32], [-4.13, -7.54, 33.32], [-4.93, -5.25, 31.98], [-7.21, -3.12, 31.97], [-6.74, -0.91, 31.69], [-6.07, -4.19, 30.62], [-2.51, -4.22, 30.34], [-1.57, 0.21, 30.34], [-3.51, -7.99, 29.0], [-3.26, -4.75, 29.0], [-3.39, -6.37, 29.0], [-7.34, -4.11, 29.0], [-4.8, -4.26, 29.0], [-1.63, 0.22, 27.68], [-2.48, -4.18, 27.68], [-6.06, -4.26, 27.35], [-6.97, -1.12, 26.45], [-7.3, -3.07, 26.05], [-4.95, -5.51, 25.98], [-4.37, -4.87, 24.57], [-7.78, -3.44, 24.5], [-7.28, -4.96, 24.24], [-2.78, -4.63, 24.9], [-1.33, 0.75, 24.73], [-4.57, -5.82, 23.3], [-7.24, -2.32, 23.42], [-1.45, -4.57, 23.48], [-2.71, 1.27, 43.33], [-3.29, -0.7, 43.38], [-6.17, 1.06, 43.38], [-5.58, 1.84, 42.09], [-3.87, -1.48, 42.09], [-4.06, -3.09, 42.26], [-4.0, 1.43, 41.87], [-5.46, -1.07, 41.87], [-0.95, -2.99, 40.7], [-3.13, -1.01, 40.7], [-2.71, 1.27, 40.29], [-2.04, -2.0, 39.28], [-3.84, 2.34, 38.96], [-5.62, -1.98, 38.96], [-4.85, -1.44, 37.63], [-4.6, 1.8, 37.63], [-4.73, 0.18, 37.63], [-3.31, -1.92, 37.63], [-0.77, -2.08, 37.63], [-5.61, -1.97, 36.29], [-3.85, 2.34, 36.29], [-2.04, -2.0, 36.01], [-2.71, 1.27, 34.94], [-3.18, -0.94, 34.66], [-6.28, 1.3, 34.66], [-5.53, 1.83, 33.32], [-3.93, -1.47, 33.32], [-4.06, -3.09, 33.31], [-3.98, 1.35, 33.32], [-5.48, -0.99, 33.32], [-6.28, 1.3, 31.98], [-3.18, -0.94, 31.97], [-2.71, 1.27, 31.69], [-2.04, -2.0, 30.62], [-3.85, 2.33, 30.34], [-5.6, -1.97, 30.34], [-4.85, -1.44, 29.0], [-4.6, 1.8, 29.0], [-4.73, 0.18, 29.0], [-3.31, -1.92, 29.0], [-0.77, -2.08, 29.0], [-5.64, -2.01, 27.69], [-3.77, 2.32, 27.71], [-2.01, -1.95, 27.33], [-2.72, 1.23, 26.28], [-3.28, -1.23, 25.9], [-5.98, 2.14, 26.01], [-5.27, 2.32, 24.59], [-4.32, -1.77, 24.78], [-4.88, -3.3, 24.76], [-3.97, 1.31, 24.59], [-5.62, -0.8, 25.0], [-0.96, -2.42, 23.41], [-3.75, -1.47, 23.3], [-2.73, 0.34, 23.32]], "relaxed_positions_A": [[-2.69, -0.14, 7.24], [-2.69, -1.62, 7.02], [-4.03, -2.17, 7.65], [-4.04, -3.83, 7.72], [-4.03, -0.02, 9.34], [-4.03, -1.64, 9.31], [-2.69, -2.17, 10.06], [-2.69, -3.83, 10.07], [-2.69, -0.0, 11.62], [-2.69, -1.65, 11.62], [-4.03, -2.18, 12.4], [-4.03, -3.83, 12.4], [-4.03, -0.0, 13.95], [-4.03, -1.65, 13.95], [-2.69, -2.18, 14.73], [-2.69, -3.83, 14.73], [-2.69, -0.0, 16.28], [-2.69, -1.65, 16.28], [-4.03, -2.18, 17.06], [-4.03, -3.83, 17.06], [-4.03, -0.01, 18.59], [-4.03, -1.65, 18.64], [-5.38, -2.2, 19.44], [-5.36, -3.82, 19.36], [-2.64, 0.01, 20.84], [-2.63, -1.62, 20.99], [-3.99, -2.21, 21.78], [-3.98, -3.77, 21.66], [-5.38, -4.51, 7.24], [-5.38, -5.99, 7.02], [-4.03, 2.2, 7.65], [-4.04, 0.54, 7.72], [-6.72, -4.38, 9.34], [-4.03, 2.72, 9.31], [-5.38, -6.54, 10.06], [-2.69, 0.54, 10.07], [-5.38, -4.37, 11.62], [-5.38, -6.02, 11.62], [-4.03, 2.18, 12.4], [-4.03, 0.53, 12.4], [-6.72, -4.37, 13.95], [-4.03, 2.72, 13.95], [-2.69, 2.18, 14.73], [-2.69, 0.53, 14.73], [-5.38, -4.37, 16.28], [-5.38, -6.02, 16.28], [-4.03, 2.18, 17.06], [-4.03, 0.53, 17.06], [-6.72, -4.35, 18.63], [-4.04, 2.72, 18.61], [-5.4, 2.17, 19.34], [-5.36, 0.52, 19.37], [-5.35, -4.33, 20.98], [-5.37, -5.99, 20.87], [-4.02, 2.17, 21.36], [-3.99, 0.64, 21.65], [-5.38, 4.23, 7.24], [-5.38, 2.74, 7.02], [-1.35, -2.17, 7.65], [-1.35, -3.83, 7.72], [-1.34, -0.02, 9.34], [-1.35, -1.64, 9.31], [-5.38, 2.19, 10.06], [-5.38, 0.54, 10.07], [-5.38, 4.37, 11.62], [-5.38, 2.72, 11.62], [-1.34, -2.18, 12.4], [-1.34, -3.83, 12.4], [-1.34, -0.0, 13.95], [-1.34, -1.65, 13.95], [-5.38, 2.18, 14.73], [-5.38, 0.53, 14.73], [-5.38, 4.37, 16.28], [-5.38, 2.72, 16.28], [-1.34, -2.18, 17.06], [-1.34, -3.83, 17.06], [-1.33, -0.0, 18.59], [-1.35, -1.65, 18.6], [-2.68, -2.2, 19.41], [-2.69, -3.83, 19.35], [-0.01, 0.0, 20.97], [-5.41, 2.71, 20.93], [-1.27, -2.3, 21.76], [-1.35, -3.9, 21.57], [-2.69, -4.51, 7.24], [-2.69, -5.99, 7.02], [-4.03, -6.54, 7.65], [-1.35, 0.54, 7.72], [-4.03, -4.38, 9.34], [-4.03, -6.01, 9.31], [-2.69, -6.54, 10.06], [-2.69, -8.2, 10.07], [-2.69, -4.37, 11.62], [-2.69, -6.02, 11.62], [-4.03, -6.55, 12.4], [-1.34, 0.53, 12.4], [-4.03, -4.37, 13.95], [-4.03, -6.02, 13.95], [-2.69, -6.55, 14.73], [-2.69, -8.2, 14.73], [-2.69, -4.37, 16.28], [-2.69, -6.02, 16.28], [-4.03, -6.55, 17.06], [-1.34, 0.53, 17.06], [-4.04, -4.35, 18.6], [-4.02, -6.01, 18.6], [-5.35, -6.53, 19.33], [-2.68, 0.54, 19.34], [-2.74, -4.37, 20.9], [-2.73, -6.03, 21.0], [-4.1, -6.4, 21.82], [-1.41, 0.6, 21.77], [-5.38, -0.14, 7.24], [-5.38, -1.62, 7.02], [-6.72, -2.17, 7.65], [-6.72, -3.83, 7.72], [-6.72, -0.02, 9.34], [-6.72, -1.64, 9.31], [-5.38, -2.17, 10.06], [-5.38, -3.83, 10.07], [-5.38, -0.0, 11.62], [-5.38, -1.65, 11.62], [-6.72, -2.18, 12.4], [-6.72, -3.83, 12.4], [-6.72, -0.0, 13.95], [-6.72, -1.65, 13.95], [-5.38, -2.18, 14.73], [-5.38, -3.83, 14.73], [-5.38, -0.0, 16.28], [-5.38, -1.65, 16.28], [-6.72, -2.18, 17.06], [-6.72, -3.83, 17.06], [-6.72, -0.01, 18.61], [-6.72, -1.66, 18.64], [-2.7, -6.56, 19.42], [-2.72, -8.2, 19.38], [-5.36, -0.04, 20.92], [-5.39, -1.66, 21.08], [-6.83, -2.43, 21.77], [-6.73, -3.92, 21.56], [-6.75, -0.9, 43.34], [-7.32, -2.88, 43.39], [-4.82, -5.47, 43.39], [-4.24, -4.7, 42.1], [-2.53, -8.01, 42.1], [-5.4, 3.47, 42.27], [-2.66, -5.11, 41.88], [-1.42, 1.13, 41.88], [-4.98, -5.16, 40.71], [-7.17, -3.18, 40.71], [-6.74, -0.9, 40.3], [-6.08, -4.17, 39.29], [-2.49, -4.2, 38.97], [-1.59, 0.22, 38.97], [-3.51, -7.98, 37.64], [-3.26, -4.74, 37.64], [-3.39, -6.36, 37.64], [-7.34, -4.1, 37.64], [-4.81, -4.25, 37.64], [-1.57, 0.22, 36.3], [-2.51, -4.2, 36.3], [-6.07, -4.17, 36.02], [-6.75, -0.9, 34.95], [-7.22, -3.11, 34.67], [-4.93, -5.24, 34.67], [-4.18, -4.7, 33.33], [-2.59, -8.01, 33.33], [-5.4, 3.47, 33.33], [-2.64, -5.19, 33.33], [-4.13, -7.53, 33.33], [-4.93, -5.24, 31.99], [-7.22, -3.11, 31.99], [-6.74, -0.9, 31.7], [-6.07, -4.17, 30.63], [-2.51, -4.2, 30.35], [-1.57, 0.22, 30.35], [-3.51, -7.98, 29.01], [-3.26, -4.74, 29.01], [-3.39, -6.36, 29.01], [-7.34, -4.1, 29.01], [-4.81, -4.25, 29.01], [-1.63, 0.23, 27.69], [-2.48, -4.17, 27.69], [-6.06, -4.26, 27.36], [-6.97, -1.11, 26.47], [-7.31, -3.06, 26.06], [-4.94, -5.51, 26.0], [-4.38, -4.88, 24.59], [-7.78, -3.44, 24.52], [-7.27, -4.96, 24.26], [-2.78, -4.63, 24.91], [-1.33, 0.75, 24.74], [-4.57, -5.82, 23.31], [-7.24, -2.32, 23.43], [-1.45, -4.57, 23.49], [-2.71, 1.28, 43.34], [-3.29, -0.69, 43.39], [-6.17, 1.08, 43.39], [-5.58, 1.85, 42.1], [-3.88, -1.46, 42.1], [-4.06, -3.08, 42.27], [-4.0, 1.44, 41.88], [-5.46, -1.05, 41.88], [-0.95, -2.98, 40.71], [-3.13, -1.0, 40.71], [-2.71, 1.29, 40.3], [-2.04, -1.99, 39.29], [-3.84, 2.35, 38.97], [-5.62, -1.97, 38.97], [-4.86, -1.43, 37.64], [-4.61, 1.81, 37.64], [-4.73, 0.19, 37.64], [-3.31, -1.91, 37.64], [-0.77, -2.07, 37.64], [-5.61, -1.96, 36.3], [-3.86, 2.35, 36.3], [-2.04, -1.99, 36.02], [-2.71, 1.28, 34.95], [-3.18, -0.93, 34.67], [-6.28, 1.31, 34.67], [-5.53, 1.85, 33.33], [-3.93, -1.46, 33.33], [-4.06, -3.08, 33.33], [-3.98, 1.36, 33.33], [-5.48, -0.98, 33.33], [-6.28, 1.31, 31.99], [-3.18, -0.93, 31.99], [-2.71, 1.29, 31.7], [-2.04, -1.99, 30.63], [-3.85, 2.35, 30.35], [-5.6, -1.96, 30.35], [-4.86, -1.43, 29.01], [-4.61, 1.81, 29.01], [-4.73, 0.19, 29.01], [-3.31, -1.91, 29.01], [-0.77, -2.07, 29.01], [-5.64, -2.0, 27.7], [-3.78, 2.33, 27.72], [-2.01, -1.94, 27.35], [-2.73, 1.24, 26.29], [-3.29, -1.23, 25.91], [-5.98, 2.13, 26.02], [-5.27, 2.32, 24.6], [-4.33, -1.77, 24.8], [-4.88, -3.31, 24.78], [-3.97, 1.31, 24.6], [-5.63, -0.81, 25.0], [-0.96, -2.4, 23.42], [-3.76, -1.47, 23.31], [-2.72, 0.33, 23.33]], "largest_force_eV_per_A": 0.042}, "run_times": ["structure search with the learned potential PET-MAD and D3 (250 atoms): 667 s on 16 vCPUs (Intel Xeon).", "r²SCAN+rVV10 potentials and edges of a bulk crystal in our DFT code, 2 runs (4 to 11 atoms): 3 to 5 s each on 16 vCPUs (AMD EPYC).", "HSE06 band edges of a bulk crystal in our DFT code, 2 runs (4 to 11 atoms): 4 to 7 s each on 16 vCPUs (AMD EPYC).", "r²SCAN+rVV10 relaxation of a slab in our DFT code, 3 runs (110 to 250 atoms): 85 to 300 s each on 16 vCPUs (Intel Xeon).", "r²SCAN+rVV10 single point of a slab in our DFT code, 3 runs (110 to 250 atoms): 89 to 215 s each on 16 vCPUs (AMD EPYC, Intel Xeon)."]}